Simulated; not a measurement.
{"material": "P4/nmm BiOI(001) on Pnnm PtO₂(110)", "family": "junctions of semiconductors and insulators", "design": {"substrate": "PtO2", "film": "BiOI", "fit": 1}, "method": "One abrupt interface between two stoichiometric slabs in vacuum, at 0 K, with the film strained to the substrate. Indices are on the axes of each space group's standard setting. Each crystal was relaxed beforehand in r²SCAN+rVV10 in VASP. The learned potential PET-MAD ranked its faces and endings, and with D3 chose the arrangement, and but for magnetic metals and some other magnets set the film's thinning and inner displacements and each slab's far face, which DFT holds as they are. r²SCAN+rVV10 in our DFT code (PAW, 480 eV, dipole correction) relaxed up to 6 Å on each side of the interface, and the same atoms of each slab alone, for up to three pairs of endings. The values are those of the pair with the highest work of separation less the cost of its two cuts, which is the potential's less what the bare slabs gain in DFT. Band edges are those of the unstrained bulk crystals in HSE06, plus any spin–orbit shift, lined up by the atoms' potentials in each slab's middle, and followed to the interface along any field there. The spin–orbit shifts of PtO₂ and BiOI are HSE06's own, on that build. They're how far the whole zone's edges move, against the mean potential, when the coupling is turned on.", "check_against_measurements": {"summary": "The valence offsets were compared with published measurements on 103 pairs, whatever face was measured, and the conduction offsets on 40, many of them derived from measured gaps. They were 0.91 and 0.93 eV off (root mean square). Half of the valence offsets were within 0.38 eV, but 19 missed by over 1 eV, and the worst by 3.9 eV. Sorted afterwards, those with a face that is said to be made neutral by a partly filled plane, or with a warning of a field, did no better than predicting no change, and those with a gap of over 6 eV were about 1.2 eV off. The work and the dipole are unchecked. About a fifth of the library was added after this comparison: most of its magnets, ordered alloys and semimetals, every crystal of over 24 atoms, and those with Pr, Nd or a noble gas.", "properties": {"valence offset": {"bar": "missed, with a mean error in a change of 0.92 eV, against a bar of 0.35 and 1.76 for predicting no change", "least_change_taken_as_resolved": "0.95 eV"}, "conduction offset": {"bar": "missed, with a mean error in a change of 0.70 eV, against a bar of 0.35 and 1.42 for predicting no change", "least_change_taken_as_resolved": "0.95 eV"}}}, "warnings": ["Nothing tests how far the two crystals would react in time, or whether this interface could be grown. Other faces, endings or oxygen contents can give very different values."], "caution": "Some of these results are doubtful; see the notes after them.", "substrate": {"formula": "PtO2", "space_group": "Pnnm", "lattice_lengths_A": [4.501, 4.525, 3.154], "face": "(110)", "cells_in_the_ending": 1, "outer_planes_before_relaxing": "O, O at 0.9 Å, Pt₂ at 1.2 Å, O at 1.5 Å", "on_the_relaxed_bare_face": "each element's outermost atom lies at a depth of 0.0 Å for O and 1.2 Å for Pt", "hse06_gap_eV": 2.06, "r2scan_rvv10_gap_without_spin_orbit_coupling_eV": 0.87, "spin_orbit_coupling_included": true, "bare_ionisation_energy_eV": 8.37, "bare_electron_affinity_eV": 6.31}, "film": {"formula": "BiOI", "space_group": "P4/nmm", "lattice_lengths_A": [3.995, 3.995, 9.234], "face": "(001)", "cells_in_the_ending": 1, "outer_planes_before_relaxing": "I, Bi at 1.8 Å", "on_the_relaxed_bare_face": "each element's outermost atom lies at a depth of 0.0 Å for I, 1.9 Å for Bi and 3.1 Å for O", "note": "The lattice lengths are the unstrained crystal's, and the bare levels the strained film's.", "hse06_gap_eV": 1.89, "r2scan_rvv10_gap_without_spin_orbit_coupling_eV": 1.91, "spin_orbit_coupling_included": true, "bare_ionisation_energy_eV": 6.89, "bare_electron_affinity_eV": 5.0}, "fit": "5 cells of BiOI(001) on 4 of PtO₂(110), with [2-10] along [1-12], in 80.5 Å² and 228 atoms; the film is strained by +1.1% and −0.1% in the plane and +0.7% along its normal", "values": {"valence_offset_eV": -0.39, "conduction_offset_eV": -0.56, "work_of_separation_J_per_m2": 0.43, "shortest_distance_across_A": 2.76, "interface_dipole_eV": -1.86, "alignment": "staggered (type II), with the lower conduction edge in BiOI and the higher valence edge in PtO₂"}, "standard_errors": {}, "definitions": {"valence_offset_eV": "The film's valence edge less the substrate's.", "conduction_offset_eV": "The film's conduction edge less the substrate's.", "work_of_separation_J_per_m2": "The energy to part the interface into two relaxed slabs, with the film still strained.", "shortest_distance_across_A": "The shortest distance between an atom of the substrate and one of the film.", "interface_dipole_eV": "How far joining raises the film's levels against the substrate's, from where a common vacuum level puts them."}, "search": ["the learned potential PET-MAD, with D3's dispersion, relaxed 32 placings, and has a work of separation of 0.41 J/m² for this one", "PtO₂ ends, before relaxing and in one cell of its face, in O, O at 0.9 Å, Pt₂ at 1.2 Å, O at 1.5 Å", "BiOI ends, before relaxing and in one cell of its face, in I, Bi at 1.8 Å"], "other_endings": [], "bonding": "shortest distance across 2.76 Å (I–O, the film's atom first); contacts within 1.17 times their covalent radii and 0.7 Å of both atoms' shortest: I–Pt 2.5 per nm² at 2.80–2.84 Å", "structure": {"cell_A": [[6.309, 6.383, 0.0], [-6.309, 6.383, 0.0], [0.0, 0.0, 53.76]], "symbols": "O O Pt Pt O O O O Pt Pt O O O O Pt Pt O O O O Pt Pt O O O O Pt Pt O O O O Pt Pt O O O O Pt Pt O O O O Pt Pt O O O O Pt Pt O O O O Pt Pt O O O O Pt Pt O O O O Pt Pt O O O O Pt Pt O O O O Pt Pt O O O O Pt Pt O O O O Pt Pt O O O O Pt Pt O O O O Pt Pt O O O O Pt Pt O O O O Pt Pt O O O O Pt Pt O O O O Pt Pt O O O O Pt Pt O O O O Pt Pt O O O O Pt Pt O O O O Pt Pt O O O O Pt Pt O O O O Pt Pt O O I Bi O O Bi I I Bi O O Bi I I Bi O O Bi I I Bi O O Bi I I Bi O O Bi I I Bi O O Bi I I Bi O O Bi I I Bi O O Bi I I Bi O O Bi I I Bi O O Bi I", "substrate_atoms": 168, "positions_from_the_learned_potential_A": [[-3.16, 9.55, 7.31], [4.73, 5.24, 8.23], [3.15, 6.45, 8.51], [-1.58, 9.65, 8.51], [-1.58, 7.67, 8.52], [3.15, 3.43, 9.76], [3.15, 6.04, 10.5], [-1.58, 8.29, 11.4], [-3.16, 9.51, 11.72], [4.73, 6.32, 11.72], [-1.58, 10.72, 12.03], [-3.15, 6.62, 12.93], [-3.15, 9.18, 13.7], [4.73, 5.1, 14.59], [3.15, 6.32, 14.91], [-1.58, 9.51, 14.91], [-1.58, 7.53, 15.23], [3.15, 3.45, 16.12], [3.15, 6.01, 16.89], [-1.58, 8.31, 17.78], [-3.15, 9.52, 18.1], [4.73, 6.33, 18.1], [-1.58, 10.74, 18.42], [-3.15, 6.66, 19.31], [-3.15, 9.22, 20.08], [4.73, 5.14, 20.97], [3.15, 6.35, 21.29], [-1.58, 9.54, 21.29], [-1.58, 7.56, 21.61], [3.15, 3.48, 22.5], [3.15, 6.04, 23.27], [-1.58, 8.32, 24.18], [-3.16, 9.53, 24.48], [4.73, 6.33, 24.5], [-1.58, 10.74, 24.79], [-3.15, 6.64, 25.69], [-3.16, 9.21, 26.42], [4.73, 5.05, 27.5], [-3.16, 6.27, 27.68], [-1.58, 9.45, 27.66], [-1.59, 7.47, 28.02], [3.17, 3.24, 28.87], [-0.0, 3.17, 7.31], [1.58, 5.24, 8.23], [-0.0, 6.45, 8.51], [1.57, 3.27, 8.51], [-4.73, 7.67, 8.52], [-0.0, 3.43, 9.76], [0.0, 6.04, 10.5], [1.58, 1.91, 11.4], [-0.0, 3.13, 11.72], [1.58, 6.32, 11.72], [1.58, 4.34, 12.03], [0.0, 0.24, 12.93], [0.0, 2.8, 13.7], [1.58, 5.1, 14.59], [0.0, 6.32, 14.91], [1.58, 3.12, 14.91], [-4.73, 7.53, 15.23], [-0.0, 3.45, 16.12], [0.0, 6.01, 16.89], [1.58, 1.93, 17.78], [-0.0, 3.14, 18.1], [1.58, 6.33, 18.1], [1.58, 4.35, 18.42], [-0.0, 0.28, 19.31], [0.0, 2.83, 20.08], [1.58, 5.14, 20.97], [0.0, 6.35, 21.29], [1.58, 3.16, 21.29], [-4.73, 7.56, 21.61], [0.0, 3.48, 22.5], [0.0, 6.04, 23.27], [1.57, 1.93, 24.19], [-0.0, 3.15, 24.48], [1.58, 6.33, 24.49], [1.57, 4.36, 24.79], [-0.01, 0.23, 25.74], [0.0, 2.83, 26.43], [1.58, 5.06, 27.51], [0.02, 12.64, 27.76], [1.58, 3.08, 27.67], [-4.71, 7.48, 28.04], [-0.0, 3.25, 28.88], [-0.0, 9.55, 7.31], [-4.73, 5.24, 8.23], [-0.0, 0.07, 8.51], [1.57, 9.65, 8.51], [1.57, 7.67, 8.52], [-0.0, 9.81, 9.76], [0.0, 12.42, 10.5], [1.58, 8.29, 11.4], [-0.0, 9.51, 11.72], [-4.73, 6.32, 11.72], [1.58, 10.72, 12.03], [-0.0, 6.62, 12.93], [0.0, 9.18, 13.7], [-4.73, 5.1, 14.59], [0.0, 12.7, 14.91], [1.58, 9.51, 14.91], [1.58, 7.53, 15.23], [-0.0, 9.83, 16.12], [-0.0, 12.39, 16.89], [1.58, 8.31, 17.78], [0.0, 9.52, 18.1], [-4.73, 6.33, 18.1], [1.58, 10.74, 18.42], [0.0, 6.66, 19.31], [0.0, 9.22, 20.08], [-4.73, 5.14, 20.97], [0.0, 12.73, 21.29], [1.58, 9.54, 21.29], [1.58, 7.56, 21.61], [0.0, 9.87, 22.5], [0.0, 12.42, 23.27], [1.58, 8.31, 24.19], [-0.0, 9.53, 24.47], [-4.74, 6.34, 24.49], [1.58, 10.74, 24.78], [-0.0, 6.63, 25.69], [-0.01, 9.21, 26.41], [-4.72, 5.04, 27.45], [-0.01, 6.26, 27.69], [1.57, 9.45, 27.64], [1.55, 7.48, 28.01], [0.0, 9.59, 28.85], [3.15, 9.55, 7.31], [-1.58, 5.24, 8.23], [-3.16, 6.45, 8.51], [-1.58, 3.27, 8.51], [4.73, 7.67, 8.52], [-3.16, 3.43, 9.76], [-3.15, 6.04, 10.5], [-1.58, 1.91, 11.4], [3.15, 9.51, 11.72], [-1.58, 6.32, 11.72], [-1.58, 4.34, 12.03], [3.15, 6.62, 12.93], [3.15, 9.18, 13.7], [-1.58, 5.1, 14.59], [-3.15, 6.32, 14.91], [-1.58, 3.12, 14.91], [4.73, 7.53, 15.23], [-3.15, 3.45, 16.12], [-3.15, 6.01, 16.89], [-1.58, 1.93, 17.78], [3.15, 9.52, 18.1], [-1.58, 6.33, 18.1], [-1.58, 4.35, 18.42], [3.15, 6.66, 19.31], [3.15, 9.22, 20.08], [-1.58, 5.14, 20.97], [-3.15, 6.35, 21.29], [-1.58, 3.16, 21.29], [4.73, 7.56, 21.61], [-3.15, 3.48, 22.5], [-3.15, 6.04, 23.27], [-1.58, 1.93, 24.2], [3.16, 9.53, 24.48], [-1.58, 6.34, 24.48], [-1.58, 4.37, 24.8], [3.16, 6.58, 25.74], [3.16, 9.2, 26.42], [-1.58, 5.04, 27.57], [3.15, 6.28, 27.76], [-1.58, 3.07, 27.66], [4.75, 7.49, 28.06], [3.13, 9.58, 28.86], [-3.35, 6.74, 46.45], [-0.84, 8.01, 44.6], [-2.73, 8.65, 43.38], [-1.47, 6.1, 43.4], [-3.36, 6.74, 42.18], [-0.84, 8.01, 40.34], [-3.36, 6.74, 37.15], [-0.84, 8.01, 35.31], [-2.71, 8.65, 34.11], [-1.47, 6.1, 34.13], [-3.31, 6.76, 32.88], [-0.85, 7.97, 31.15], [0.43, 5.46, 46.45], [2.94, 6.73, 44.6], [1.06, 7.37, 43.38], [2.32, 4.82, 43.4], [0.42, 5.46, 42.18], [2.95, 6.73, 40.34], [0.43, 5.46, 37.15], [2.95, 6.73, 35.31], [1.09, 7.4, 34.08], [2.35, 4.82, 34.11], [0.36, 5.43, 32.86], [2.94, 6.48, 30.58], [1.69, 9.29, 46.45], [-2.1, 4.18, 44.6], [-3.99, 4.82, 43.38], [3.58, 8.65, 43.4], [1.68, 9.29, 42.18], [-2.1, 4.18, 40.34], [1.69, 9.29, 37.15], [-2.1, 4.18, 35.31], [-4.02, 4.81, 34.08], [3.56, 8.64, 34.08], [1.68, 9.28, 32.93], [-2.04, 4.28, 31.17], [-0.83, 1.63, 46.45], [1.68, 2.9, 44.6], [-0.21, 3.54, 43.38], [-5.25, 7.38, 43.4], [-0.84, 1.63, 42.18], [1.69, 2.9, 40.34], [-0.84, 1.63, 37.15], [1.68, 2.91, 35.31], [-0.22, 3.54, 34.11], [-5.29, 7.36, 34.1], [-0.8, 1.64, 32.88], [1.67, 2.88, 31.28], [-2.09, 10.57, 46.45], [0.42, 11.84, 44.6], [4.84, 6.1, 43.38], [-0.21, 9.93, 43.4], [-2.1, 10.57, 42.18], [0.43, 11.84, 40.34], [-2.1, 10.57, 37.15], [0.42, 11.84, 35.31], [4.84, 6.1, 34.04], [-0.19, 9.94, 34.08], [-2.14, 10.56, 32.87], [0.39, 12.08, 30.52]], "relaxed_positions_A": [[-3.16, 9.55, 7.31], [4.73, 5.24, 8.23], [3.15, 6.45, 8.51], [-1.58, 9.65, 8.51], [-1.58, 7.67, 8.52], [3.15, 3.43, 9.76], [3.15, 6.04, 10.5], [-1.58, 8.29, 11.4], [-3.16, 9.51, 11.72], [4.73, 6.32, 11.72], [-1.58, 10.72, 12.03], [-3.15, 6.62, 12.93], [-3.15, 9.18, 13.7], [4.73, 5.1, 14.59], [3.15, 6.32, 14.91], [-1.58, 9.51, 14.91], [-1.58, 7.53, 15.23], [3.15, 3.45, 16.12], [3.15, 6.01, 16.89], [-1.58, 8.31, 17.78], [-3.15, 9.52, 18.1], [4.73, 6.33, 18.1], [-1.58, 10.74, 18.42], [-3.15, 6.66, 19.31], [-3.15, 9.22, 20.08], [4.73, 5.14, 20.97], [3.15, 6.35, 21.29], [-1.58, 9.54, 21.29], [-1.58, 7.56, 21.61], [3.15, 3.48, 22.5], [3.15, 6.04, 23.27], [-1.58, 8.32, 24.16], [-3.16, 9.53, 24.48], [4.73, 6.34, 24.5], [-1.58, 10.74, 24.79], [-3.15, 6.62, 25.67], [-3.15, 9.23, 26.44], [4.73, 5.11, 27.41], [-3.15, 6.33, 27.67], [-1.58, 9.51, 27.66], [-1.59, 7.53, 28.03], [3.18, 3.32, 28.87], [-0.0, 3.17, 7.31], [1.58, 5.24, 8.23], [-0.0, 6.45, 8.51], [1.57, 3.27, 8.51], [-4.73, 7.67, 8.52], [-0.0, 3.43, 9.76], [0.0, 6.04, 10.5], [1.58, 1.91, 11.4], [-0.0, 3.13, 11.72], [1.58, 6.32, 11.72], [1.58, 4.34, 12.03], [0.0, 0.24, 12.93], [0.0, 2.8, 13.7], [1.58, 5.1, 14.59], [0.0, 6.32, 14.91], [1.58, 3.12, 14.91], [-4.73, 7.53, 15.23], [0.0, 3.45, 16.12], [0.0, 6.01, 16.89], [1.58, 1.93, 17.78], [0.0, 3.14, 18.1], [1.58, 6.33, 18.1], [1.58, 4.35, 18.42], [0.0, 0.28, 19.31], [0.0, 2.83, 20.08], [1.58, 5.14, 20.97], [0.0, 6.35, 21.29], [1.58, 3.16, 21.29], [-4.73, 7.56, 21.61], [0.0, 3.48, 22.5], [0.0, 6.04, 23.27], [1.57, 1.94, 24.18], [-0.0, 3.15, 24.49], [1.58, 6.34, 24.48], [1.58, 4.36, 24.8], [-0.0, 0.26, 25.73], [-0.0, 2.87, 26.46], [1.57, 5.11, 27.4], [0.02, 12.68, 27.74], [1.58, 3.13, 27.67], [-4.71, 7.54, 28.04], [0.0, 3.31, 28.89], [-0.0, 9.55, 7.31], [-4.73, 5.24, 8.23], [-0.0, 0.07, 8.51], [1.57, 9.65, 8.51], [1.57, 7.67, 8.52], [-0.0, 9.81, 9.76], [0.0, 12.42, 10.5], [1.58, 8.29, 11.4], [-0.0, 9.51, 11.72], [-4.73, 6.32, 11.72], [1.58, 10.72, 12.03], [0.0, 6.62, 12.93], [0.0, 9.18, 13.7], [-4.73, 5.1, 14.59], [0.0, 12.7, 14.91], [1.58, 9.51, 14.91], [1.58, 7.53, 15.23], [0.0, 9.83, 16.12], [0.0, 12.39, 16.89], [1.58, 8.31, 17.78], [0.0, 9.52, 18.1], [-4.73, 6.33, 18.1], [1.58, 10.74, 18.42], [0.0, 6.66, 19.31], [0.0, 9.22, 20.08], [-4.73, 5.14, 20.97], [0.0, 12.73, 21.29], [1.58, 9.54, 21.29], [1.58, 7.56, 21.61], [0.0, 9.87, 22.5], [0.0, 12.42, 23.27], [1.58, 8.32, 24.17], [-0.0, 9.53, 24.47], [-4.74, 6.34, 24.48], [1.58, 10.74, 24.78], [-0.0, 6.64, 25.66], [-0.01, 9.24, 26.42], [-4.72, 5.1, 27.37], [-0.02, 6.32, 27.66], [1.57, 9.5, 27.63], [1.54, 7.54, 27.98], [0.01, 9.67, 28.85], [3.15, 9.55, 7.31], [-1.58, 5.24, 8.23], [-3.16, 6.45, 8.51], [-1.58, 3.27, 8.51], [4.73, 7.67, 8.52], [-3.16, 3.43, 9.76], [-3.15, 6.04, 10.5], [-1.58, 1.91, 11.4], [3.15, 9.51, 11.72], [-1.58, 6.32, 11.72], [-1.58, 4.34, 12.03], [3.15, 6.62, 12.93], [3.15, 9.18, 13.7], [-1.58, 5.1, 14.59], [-3.15, 6.32, 14.91], [-1.58, 3.12, 14.91], [4.73, 7.53, 15.23], [-3.15, 3.45, 16.12], [-3.15, 6.01, 16.89], [-1.58, 1.93, 17.78], [3.15, 9.52, 18.1], [-1.58, 6.33, 18.1], [-1.58, 4.35, 18.42], [3.15, 6.66, 19.31], [3.15, 9.22, 20.08], [-1.58, 5.14, 20.97], [-3.15, 6.35, 21.29], [-1.58, 3.16, 21.29], [4.73, 7.56, 21.61], [-3.15, 3.48, 22.5], [-3.15, 6.04, 23.27], [-1.58, 1.94, 24.19], [3.16, 9.53, 24.48], [-1.58, 6.35, 24.47], [-1.58, 4.38, 24.83], [3.16, 6.62, 25.73], [3.16, 9.23, 26.44], [-1.59, 5.1, 27.76], [3.14, 6.33, 27.74], [-1.58, 3.11, 27.68], [4.75, 7.53, 28.06], [3.11, 9.61, 28.87], [-3.35, 6.73, 46.38], [-0.84, 8.01, 44.53], [-2.73, 8.64, 43.32], [-1.46, 6.09, 43.33], [-3.36, 6.73, 42.11], [-0.83, 8.01, 40.27], [-3.35, 6.73, 37.08], [-0.84, 8.01, 35.24], [-2.71, 8.64, 34.05], [-1.46, 6.1, 34.08], [-3.29, 6.76, 32.8], [-0.88, 7.95, 31.11], [0.43, 5.46, 46.38], [2.95, 6.73, 44.53], [1.06, 7.37, 43.32], [2.32, 4.82, 43.33], [0.42, 5.46, 42.11], [2.95, 6.73, 40.27], [0.43, 5.46, 37.08], [2.95, 6.73, 35.24], [1.1, 7.4, 34.02], [2.36, 4.81, 34.05], [0.36, 5.42, 32.79], [2.92, 6.46, 30.52], [1.7, 9.29, 46.38], [-2.1, 4.18, 44.53], [-3.99, 4.82, 43.32], [3.58, 8.65, 43.33], [1.69, 9.29, 42.11], [-2.09, 4.18, 40.27], [1.69, 9.29, 37.08], [-2.1, 4.18, 35.24], [-4.03, 4.8, 34.02], [3.55, 8.64, 34.02], [1.69, 9.28, 32.87], [-2.02, 4.27, 31.14], [-0.83, 1.63, 46.38], [1.69, 2.9, 44.53], [-0.2, 3.54, 43.32], [-5.25, 7.37, 43.33], [-0.84, 1.63, 42.11], [1.69, 2.9, 40.27], [-0.83, 1.63, 37.08], [1.69, 2.9, 35.24], [-0.22, 3.54, 34.06], [-5.29, 7.36, 34.04], [-0.78, 1.63, 32.8], [1.67, 2.87, 31.23], [-2.09, 10.56, 46.38], [0.42, 11.84, 44.53], [4.84, 6.09, 43.32], [-0.2, 9.92, 43.33], [-2.1, 10.56, 42.11], [0.43, 11.84, 40.27], [-2.09, 10.56, 37.08], [0.43, 11.84, 35.24], [4.84, 6.09, 33.98], [-0.18, 9.94, 34.01], [-2.14, 10.55, 32.81], [0.37, 12.08, 30.5]], "largest_force_eV_per_A": 0.035}, "notes_on_the_results": {"warnings": ["Alone, the slab of PtO₂ has states deep in its gap, as a face that isn't fully reconstructed does. Its bare levels, the dipole and the work may therefore be far from a real surface's, and so may the line-up where the crystals hardly bond.", "The joined cell has next to no gap in r²SCAN, so the offsets depend on how the states there are filled.", "The comparison with measurements had no search of the whole zone, and took every spin–orbit shift from r²SCAN, so it doesn't test how the edges of PtO₂ and BiOI are found here."]}, "run_times": ["structure search with the learned potential PET-MAD and D3 (228 atoms): 1,125 s on 16 vCPUs (AMD EPYC).", "r²SCAN+rVV10 potentials and edges of a bulk crystal in our DFT code, 2 runs (6 atoms): 5 to 7 s each on 16 vCPUs (AMD EPYC).", "HSE06 band edges of a bulk crystal in our DFT code, 2 runs (6 atoms): 6 to 9 s each on 16 vCPUs (AMD EPYC, Intel Xeon).", "r²SCAN+rVV10 relaxation of a slab in our DFT code, 3 runs (60 to 228 atoms): 22 to 956 s each on 16 vCPUs (AMD EPYC).", "r²SCAN+rVV10 single point of a slab in our DFT code (228 atoms): 562 s on 60 vCPUs (Intel Xeon).", "r²SCAN+rVV10 single point of a slab in our DFT code, 2 runs (60 to 168 atoms): 48 to 208 s each on 16 vCPUs (AMD EPYC).", "HSE06 band edges of PtO₂, at listed points and over the zone, in our DFT code (6 atoms): 10 s on 16 vCPUs (Intel Xeon).", "HSE06 band edges of PtO₂ over the zone, without and with spin–orbit coupling, each started from r²SCAN, in our DFT code (6 atoms): 64 s on 16 vCPUs (Intel Xeon).", "HSE06 band edges of BiOI, at listed points and over the zone, in our DFT code (6 atoms): 17 s on 16 vCPUs (Intel Xeon).", "HSE06 band edges of BiOI over the zone, without and with spin–orbit coupling, each started from r²SCAN, in our DFT code (6 atoms): 41 s on 16 vCPUs (Intel Xeon)."]}